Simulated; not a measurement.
{"formula": "KGaSi3O8", "space_group": "P-1", "property": "effective masses", "method": {"name": "r²SCAN without spin–orbit coupling or phonons, as the bare bands' conductivity masses, averaged over each edge's carriers at 300 K", "program": "The DFT code and BoltzTraP2 26.3.1", "known_error": "We have no test on bands as narrow as its holes', whose masses depend strongly on the functional, and whose real carriers often hop as small polarons, while in our tests the electrons' masses of 12 semiconductors were 8% off HSE06's."}, "notes": ["A carrier's mass is the harmonic mean over directions.", "The distance to the next band is the least at one k-point, among the states within 0.1 eV of the edge.", "Values are capped at 50 mₑ. A heavier mass is only rough, and the interpolation's noise can make it far too light.", "Coordinates of k are in the reciprocal axes of the conventional cell.", "The remaining notes are on the crystal's structure and ground state.", "The gap in r²SCAN is typically 20 to 30% too narrow, by our tests."], "values": {"electron_mass_mₑ": 0.51, "electron_masses_by_direction_mₑ": {"at 5° from c": 0.5, "at 6° from the normal to the bc plane": 0.51, "at 23° from b": 0.53}, "electron_density_of_states_mass_mₑ": 0.51, "effective_density_of_conduction_states_at_300_K_per_cm3": 9.1e+18, "conduction_bottom_at": "Γ", "distance_to_the_next_conduction_band_eV": 2.38, "hole_mass_mₑ": 7.3, "hole_masses_by_direction_mₑ": {"at 3° from [111]": 2.7, "at 7° from [10−1]": 31, "at 17° from [1−10]": "over 50"}, "hole_density_of_states_mass_mₑ": 10, "effective_density_of_valence_states_at_300_K_per_cm3": 8.1e+20, "valence_top_at": "zone-boundary point k = (0.5, 0, −0.5)", "distance_to_the_next_valence_band_eV": 0.0}, "structure": {"cell": {"a": 7.299, "b": 7.658, "c": 8.026, "alpha": 113.03, "beta": 104.66, "gamma": 103.25}, "sites": [["K", "2i", 0.1384, 0.2907, 0.271], ["Ga", "2i", 0.2123, 0.8249, 0.2003], ["Si", "2i", 0.24, 0.1903, 0.8273], ["Si", "2i", 0.3338, 0.5933, 0.8318], ["Si", "2i", 0.355, 0.8167, 0.5892], ["O", "2i", 0.0289, 0.1353, 0.8554], ["O", "2i", 0.2052, 0.6747, 0.9571], ["O", "2i", 0.253, 0.7043, 0.3536], ["O", "2i", 0.2548, 0.9819, 0.6821], ["O", "2i", 0.2666, 0.3464, 0.7365], ["O", "2i", 0.2853, 0.6322, 0.6428], ["O", "2i", 0.4012, 0.0834, 0.3211], ["O", "2i", 0.4215, 0.2984, 0.0434]], "relaxed_in": "r²SCAN", "starting_structure": "a guess, made by putting other elements into another crystal's structure, and relaxing or resizing it with learned potentials"}, "ground_state": {"method": "r²SCAN", "program": "dft", "energy_above_hull_meV_per_atom": 0, "magnetic_order": "none"}, "notes_on_the_results": {"notes": ["Holes, whose edge lies at the zone-boundary point k = (0.5, 0, −0.5): 2.74 mₑ at 3° from [111], 31.3 at 7° from [10−1] and 63 at 17° from [1−10], with a harmonic mean of 7.27. Their density-of-states mass, with all bands and valleys, is 10.1 mₑ. At the edge's own wavevector, the next band lies 0.08 eV lower. Among the states within 0.1 eV of the edge, that vertical distance falls to zero."]}, "run_times": {"this_property": ["r²SCAN single point with band energies, 5 runs (26 atoms, 36 k-points): from 16 s (bands at 76 k-points) to 44 s (bands at 320 k-points) on 16 vCPUs (Intel Xeon), summing to 2.3 min.", "BoltzTraP2, band interpolation and Boltzmann transport (26 atoms, 6 bands, 570 irreducible k-points): 6 s on 4 vCPUs (AMD EPYC).", "Together these used 37 vCPU-minutes."]}}